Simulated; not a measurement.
{"reaction": "HfCl4 + (CH3)3CNH2 → Hf((CH3)3CNH)Cl3 + HCl", "what": "Protolysis in the gas: the (CH3)3CNH of (CH3)3CNH2 takes the place of Cl on Hf, and that leaves with its H.", "about": "One reaction of two uncharged molecules in the gas. The first is a precursor for atomic layer or chemical vapour deposition, a fragment of one or the product of its earlier exchanges, and the other a co-reactant, etchant, by-product or radical that it may meet. Such reactions run where doses overlap, and are only analogues of those on a surface. The reaction was listed by rule, so the same pair may react faster in another way, and its molecules may never have been made. Each is taken as a monomer, though some, such as BH3 and many of Al's, dimerise. Formulas show which atoms are joined, and no multiple bonds.", "method": {"program": "PySCF 2.15.1, in Gaussian basis sets with density fitting. Elements beyond Kr have scalar-relativistic core potentials, and lighter ones no relativity.", "search": "The learned potential OrbMol-v2 searched each molecule's shapes, conformers and spins. It sought the path from random guesses with the bonds half made, and by drawing the free molecules together, and followed each saddle down on both sides. Isomers of one complex are taken to interconvert freely.", "structures": "The lowest few forms of each molecule and the lowest path's saddles were relaxed in ωB97X-D3(BJ), in def2-TZVP with def2-SVP on C and H. So were that path's intermediates, and the reactants' complex and the deepest one where the potential binds them by over 34 kJ/mol, in one whole spin. That functional also gave the harmonic vibrations (by finite differences), the dipoles, the Mayer bond orders and the Hirshfeld charges, whose free atoms are spherical, spin-restricted Hartree–Fock ones.", "energies": "Single points on those structures in def2-TZVPD, with no counterpoise correction. ωB97M-V is the main method, and each molecule has the spin that is lowest in it. Open shells are unrestricted, and so is a singlet saddle, pair's complex or molecule with a partly filled d shell, where ωB97X-D3(BJ) finds that lower. Those states were tested for stability only in that functional, from which the others start. The d⁰ molecules of Cr, Ru and Os were tested too, unless a doubt says otherwise, but are taken as open shells only where all four functionals prefer that by 8 kJ/mol or more, since exact exchange favours it. Other singlet molecules are restricted and untested. r²SCAN has no exact exchange, and usually puts barriers too low. Spin–orbit coupling is left out, but for the levels of free O, OH and halogen atoms, which are from separate first-order PBE0 runs in our DFT code.", "CCSD(T)": "On restricted Hartree–Fock orbitals with a frozen core, in def2-TZVPP, plus MP2's change on going to def2-QZVPP. It isn't extrapolated to a complete basis. Transition metals' outer s and p shells, and the d shells of Ga to Br and In to I, are correlated in these valence bases with no counterpoise correction, which overbinds their saddles and complexes (by up to 26 kJ/mol, or 39%, in a few tests in MP2).", "thermal_terms": "Ideal gases at 1 bar, of rigid rotors with unscaled harmonic vibrations, each in one conformer. The entropy of modes under about 100 cm⁻¹ is damped by Grimme's formula. All the methods share these terms.", "rates": "Transition-state theory from the free reactants over each saddle, with Eckart's tunnelling. That is in series with their meeting, as hard spheres 5 Å across, and with the products' parting, by detailed balance with such a meeting (or for a single product, with its falling apart at kT/h). They're forward rates, in the limit of high pressure, with any complex in a steady state. An error of 10 kJ/mol changes one eightfold at 300 °C. The shared entropies' error can be tenfold too, and isn't in the spread."}, "known_errors": ["Against measurements on small molecules, ωB97M-V missed three of our five marks. Its reaction enthalpies are off by 7 kJ/mol on average (8%) in 27 cases with no transition metal, which passed, and by 20 (24%) in 14 with one, which missed. Its 16 rates of abstraction are off threefold on average, which passed. Its 12 other rates are off twentyfold, and their changes between like cases by 106%, which missed. The worst are its only two of transition metals: Ti(NMe2)4 with NH3 is ten million times too slow, for no known reason, and Fe(CO)4 with H2, which changes spin, 20,000 times too fast. Its 20 activation energies are off by 7 kJ/mol (42%), which missed. In that order CCSD(T), which lacks that Ti case, is off by 6%, 16%, elevenfold, eightfold and 21%. Four more cases have no calculated rate. Nearly all the rates are of silanes and germanes, and none is of Mo, W, Ru, Rh or Ir, nor of an exchange between centres, a silylation, an addition to an oxo or a transfer of O.", "In 47 random cases with a rate, most of them small, a separate search from other random starts gave one over ten times higher in 1 (2%), by 300,000 times, and over ten times lower in 2.", "DFT refines only the potential's lowest saddle for a stage, unless that fails. "], "molecules": {"HfCl4": {"spin": "singlet", "reacting_bonds": ["Hf–Cl 2.31 Å, order 1.17"], "charges_e": ["Hf +0.66"], "dipole_D": 0.0, "symmetry_number": 12}, "(CH3)3CNH2": {"spin": "singlet", "reacting_bonds": ["H–N 1.02 Å, order 0.99"], "dipole_D": 1.29, "symmetry_number": 1}, "Hf((CH3)3CNH)Cl3": {"spin": "singlet", "reacting_bonds": ["Hf–N 1.99 Å, order 1.21"], "charges_e": ["Hf +0.66"], "dipole_D": 3.71, "symmetry_number": 1}, "HCl": {"spin": "singlet", "reacting_bonds": ["H–Cl 1.28 Å, order 0.99"], "dipole_D": 1.26, "symmetry_number": 1}}, "reaction_enthalpy_at_298_K_kJ_mol": {"ωB97M-V": 60.3, "PW6B95-D3(BJ)": 62.4, "PBE0-D3(BJ)": 62.1, "r²SCAN-D4": 65.5, "CCSD(T)": 56.3, "range": "9.2 kJ/mol, 15% of their mean size", "signs": "agree"}, "of_which_zero_point_kJ_mol": -13.9, "reaction_entropy_at_298_K_J_mol_K": -10.3, "ωB97M-V_reaction_free_energy_at_1_bar_kJ_mol": {"100 °C": 64.9, "200 °C": 66.8, "300 °C": 68.7, "400 °C": 70.5}, "paths": [{"whole_spin": "singlet", "tries": 160, "path": "The lowest found. A lower one may exist.", "stages": [{"saddle_between": "the reactants' complex and the products' complex, by descents in DFT", "imaginary_mode_cm-1": "33i", "enthalpy_over_the_free_reactants_at_298_K_kJ_mol": {"ωB97M-V": 51.2, "PW6B95-D3(BJ)": 51.8, "PBE0-D3(BJ)": 48.9, "r²SCAN-D4": 51.6, "range": "2.9 kJ/mol, 6% of their mean size", "signs": "agree"}, "of_which_zero_point_kJ_mol": -8.7, "entropy_at_298_K_J_mol_K": -161.4, "parting": ["Hf–Cl 3.42 Å, order 0.16", "H–N 1.94 Å, order 0.06"], "forming": ["Hf–N 2.03 Å, order 1.05", "H–Cl 1.31 Å, order 0.88"], "charge_on_the_first_reactants_atoms_e": -0.07, "structure_Å": "Hf 0.00 0.00 0.00; Cl 1.68 -0.57 1.52; Cl -0.43 2.26 0.32; Cl -2.72 0.38 -2.04; Cl 0.83 -0.60 -2.11; C -1.57 -2.83 2.25; H -2.28 -2.32 2.92; H -0.55 -2.55 2.55; H -1.69 -3.92 2.40; C -1.83 -2.45 0.79; C -0.82 -3.13 -0.13; H -0.99 -2.86 -1.18; H 0.22 -2.86 0.15; H -0.89 -4.23 -0.04; C -3.26 -2.84 0.38; H -3.45 -2.58 -0.67; H -3.42 -3.92 0.51; H -4.00 -2.31 1.01; N -1.65 -0.99 0.63; H -2.30 -0.48 1.24; H -2.56 -0.37 -0.97"}], "lowest_complexes_found": [{"what": "the reactants' complex", "enthalpy_over_the_free_reactants_at_298_K_kJ_mol": {"ωB97M-V": -101.7, "PW6B95-D3(BJ)": -97.1, "PBE0-D3(BJ)": -98.8, "r²SCAN-D4": -93.9, "range": "7.8 kJ/mol, 8% of their mean size", "signs": "agree"}, "entropy_at_298_K_J_mol_K": -161.9, "parting": ["Hf–Cl 2.36 Å, order 1.04", "H–N 1.02 Å, order 0.95"], "forming": ["Hf–N 2.42 Å, order 0.38", "H–Cl 2.67 Å, order 0.00"], "charge_on_the_first_reactants_atoms_e": -0.23}]}], "rates": {"°C": [100, 200, 300, 400], "log10_rate_constant_cm3_per_molecule_and_s": {"ωB97M-V": [-22.2, -20.6, -19.5, -18.8], "PW6B95-D3(BJ)": [-22.2, -20.7, -19.6, -18.8], "PBE0-D3(BJ)": [-21.8, -20.3, -19.3, -18.6], "r²SCAN-D4": [-22.2, -20.6, -19.6, -18.8], "range": [0.4, 0.4, 0.3, 0.2]}, "ωB97M-V_log10_chance_per_collision": [-12.6, -11.1, -10.1, -9.4], "ωB97M-V_limited_at_300_°C_by": "a saddle", "ωB97M-V_tunnelling_factor_at_the_highest_saddle": [1.0, 1.0, 1.0, 1.0]}, "run_times": ["search over shapes, conformers and spins, with the learned potential OrbMol-v2, 4 runs (2 to 19 atoms): 10 to 49 s each on 4 vCPUs (AMD EPYC, Intel Xeon).", "ωB97X-D3(BJ) relaxations and vibrations, and single points in four functionals, in PySCF, 2 runs (5 to 19 atoms): 181 to 1,321 s each on 8 vCPUs (AMD EPYC).", "ωB97X-D3(BJ) relaxations and vibrations, and single points in four functionals, in PySCF, 2 runs (2 to 16 atoms): 8 to 340 s each on 4 vCPUs (AMD EPYC).", "search for a reaction's path, with the learned potential OrbMol-v2, 2 runs (21 atoms): 434 to 599 s each on 16 vCPUs (AMD EPYC, Intel Xeon).", "ωB97X-D3(BJ) saddle search and vibrations, and single points in four functionals, in PySCF (21 atoms): 12,214 s on 16 vCPUs (Intel Xeon).", "ωB97X-D3(BJ) relaxation of a complex, its vibrations, and single points in four functionals, in PySCF (21 atoms): 1,659 s on 16 vCPUs (AMD EPYC).", "CCSD(T) in a triple-zeta basis, and MP2 in that and a quadruple-zeta one, in PySCF (5 atoms): 256 s on 8 vCPUs (AMD EPYC).", "CCSD(T) in a triple-zeta basis, and MP2 in that and a quadruple-zeta one, in PySCF (16 atoms): 439 s on 16 vCPUs (AMD EPYC).", "CCSD(T) in a triple-zeta basis, and MP2 in that and a quadruple-zeta one, in PySCF (19 atoms): 8,797 s on 32 vCPUs (AMD EPYC).", "CCSD(T) in a triple-zeta basis, and MP2 in that and a quadruple-zeta one, in PySCF (2 atoms): 4 s on 4 vCPUs (AMD EPYC)."]}